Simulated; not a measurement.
{"material": "P6₃/mmc Mg(0001) on I-42d CuAlTe₂(110)", "family": "metals on semiconductors and insulators", "design": {"substrate": "CuAlTe2", "film": "Mg", "fit": 1}, "method": "One abrupt interface between two stoichiometric slabs in vacuum, at 0 K, with the film strained to the substrate. Indices are on the axes of each space group's standard setting. Each crystal was relaxed beforehand in r²SCAN+rVV10 in VASP. The learned potential PET-MAD ranked its faces and endings, and with D3 chose the arrangement, and but for magnetic metals and some other magnets set the film's thinning and inner displacements and each slab's far face, which DFT holds as they are. r²SCAN+rVV10 in our DFT code (PAW, 480 eV, dipole correction) relaxed up to 6 Å on each side of the interface, and the same atoms of each slab alone, for up to three pairs of endings. The values are those of the pair with the highest work of separation less the cost of its two cuts, which is the potential's less what the bare slabs gain in DFT. Band edges are those of the unstrained bulk crystals in HSE06, plus any spin–orbit shift from r²SCAN in VASP, lined up by the atoms' potentials in each slab's middle, and followed to the interface along any field there.", "check_against_measurements": {"summary": "The barriers were compared with published measurements on 249 pairs, whatever face was measured and with a pair's two barriers related by its measured gap, and were 0.45 eV off for electrons and 0.53 for holes (root mean square), with the largest misses on wide gaps. Their differences between two substrates under one metal beat predicting none, though for electrons only narrowly without the gaps of over 5 eV, but those between two metals on one substrate didn't: they were 0.44 eV off against 0.38, though 70% of those measured at 0.2 eV or more had the right sign. The works were compared with those of 62 pairs, mostly from liquid drops on ceramics or glass and then raised by 28% (the median by which the solid metals' calculated surface energies exceed their liquids' measured surface tensions), and were 0.76 J/m² too high on average, most of all on nitrides, SiC and diamond, and their differences were worse than predicting none (1.04 against 0.54 J/m²). The dipole is unchecked. Where two metals' barriers were calculated to differ by 0.65 eV or more, the measured difference was typically a third of that, so a ranking of metals is the calculation's, and may not hold in real contacts. The 25 electron barriers that were calculated at 0.6 eV or less, with 1.5 eV or more for holes, were 0.5 eV too low on average. About a fifth of the library was added after this comparison: most of its magnets, ordered alloys and semimetals, every crystal of over 24 atoms, and those with Pr, Nd or a noble gas. Eleven electron barriers with those metals, seven of them Cr's, were then 0.77 eV off, or 0.43 without Cr on BN, which was 2.2 eV too low. Three more were stopped unfinished.", "properties": {"electron barrier": {"bar": "missed, with an error in a change of substrate of 0.63 eV, against a bar of 0.40 and 1.31 for predicting no change", "least_change_taken_as_resolved": "0.65 eV"}, "hole barrier": {"bar": "missed, with an error in a change of substrate of 0.80 eV, against a bar of 0.40 and 1.71 for predicting no change", "least_change_taken_as_resolved": "0.8 eV"}}, "failed": {"a barrier's change between two metals on one substrate": "an error of 0.44 eV, against a bar of 0.40 and 0.38 for predicting no change", "work of separation": "an error in a change of 1.04 J/m², against a bar of 0.45 and 0.54 for predicting no change"}}, "known_limit": "Against measurements of liquid metals on crystals with a gap, this method's works of separation did worse than predicting no change. They are those of ideal, clean faces, and can be many times the measured ones, above all on diamond, SiC and nitrides. Our DFT code often warns that a k-mesh, which is shifted off Γ, lacks the crystal's symmetry. For 107 bulk crystals with that warning, the HSE06 gaps were within 0.1 eV of VASP's. Its effect on the slabs is untested.", "warnings": ["Nothing tests how far the two crystals would react in time, or whether this interface could be grown. Other faces, endings or oxygen contents can give very different values."], "substrate": {"formula": "CuAlTe2", "space_group": "I-42d", "lattice_lengths_A": [6.017, 6.017, 11.96], "face": "(110)", "cells_in_the_ending": 1, "outer_planes_before_relaxing": "CuAlTe₂, CuAlTe₂ at 2.2 Å", "on_the_relaxed_bare_face": "each element's outermost atom lies at a depth of 0.0 Å for Te, 1.0 Å for Cu and 1.1 Å for Al", "hse06_gap_eV": 2.11, "r2scan_rvv10_gap_without_spin_orbit_coupling_eV": 1.69, "spin_orbit_coupling_included": true, "bare_ionisation_energy_eV": 5.32, "bare_electron_affinity_eV": 3.21}, "film": {"formula": "Mg", "space_group": "P6_3/mmc", "lattice_lengths_A": [3.142, 3.142, 5.236], "face": "(0001)", "cells_in_the_ending": 1, "outer_planes_before_relaxing": "Mg, Mg at 2.6 Å", "note": "The lattice lengths are the unstrained crystal's, and the bare levels the strained film's.", "bare_work_function_eV": 3.87}, "fit": "18 cells of Mg(0001) on 3 of CuAlTe₂(110), with [5-1-40] along [1-10], in 152.7 Å² and 198 atoms; the film is strained by +2.8% and −3.5% in the plane and +0.2% along its normal", "values": {"electron_barrier_eV": 1.16, "hole_barrier_eV": 0.95, "work_of_separation_J_per_m2": 0.71, "shortest_distance_across_A": 2.6, "interface_dipole_eV": -0.5}, "standard_errors": {}, "definitions": {"electron_barrier_eV": "The substrate's conduction edge less the Fermi level.", "hole_barrier_eV": "The Fermi level less the substrate's valence edge.", "work_of_separation_J_per_m2": "The energy to part the interface into two relaxed slabs, with the film still strained.", "shortest_distance_across_A": "The shortest distance between an atom of the substrate and one of the film.", "interface_dipole_eV": "How far joining raises the film's levels against the substrate's, from where a common vacuum level puts them."}, "search": ["the learned potential PET-MAD, with D3's dispersion, relaxed 32 placings, and has a work of separation of 0.83 J/m² for this one", "CuAlTe₂ ends, before relaxing and in one cell of its face, in CuAlTe₂, CuAlTe₂ at 2.2 Å", "Mg ends, before relaxing and in one cell of its face, in Mg, Mg at 2.6 Å"], "other_endings": [], "bonding": "shortest distance across 2.60 Å (Mg–Cu, the film's atom first); contacts within 1.17 times their covalent radii and 0.7 Å of both atoms' shortest: Mg–Cu 5.9 per nm² at 2.60–2.88 Å, Mg–Al 2.6 per nm² at 2.76–2.94 Å, Mg–Te 7.9 per nm² at 2.79–3.18 Å", "structure": {"cell_A": [[4.933, 6.934, 0.0], [-17.085, 6.934, 0.0], [0.0, 0.0, 43.2]], "symbols": "Te Cu Al Te Te Cu Al Te Te Cu Al Te Te Cu Al Te Te Cu Al Te Te Cu Al Te Te Cu Al Te Te Cu Al Te Te Cu Al Te Te Cu Al Te Te Cu Al Te Te Cu Al Te Te Cu Al Te Te Cu Al Te Te Cu Al Te Te Cu Al Te Te Cu Al Te Te Cu Al Te Te Cu Al Te Te Cu Al Te Te Cu Al Te Te Cu Al Te Te Cu Al Te Te Cu Al Te Te Cu Al Te Te Cu Al Te Te Cu Al Te Mg Mg Mg Mg Mg Mg Mg Mg Mg Mg Mg Mg Mg Mg Mg Mg Mg Mg Mg Mg Mg Mg Mg Mg Mg Mg Mg Mg Mg Mg Mg Mg Mg Mg Mg Mg Mg Mg Mg Mg Mg Mg Mg Mg Mg Mg Mg Mg Mg Mg Mg Mg Mg Mg Mg Mg Mg Mg Mg Mg Mg Mg Mg Mg Mg Mg Mg Mg Mg Mg Mg Mg Mg Mg Mg Mg Mg Mg Mg Mg Mg Mg Mg Mg Mg Mg Mg Mg Mg Mg", "substrate_atoms": 108, "positions_from_the_learned_potential_A": [[-12.34, 6.09, 6.87], [-0.4, 0.31, 7.57], [-7.87, 10.58, 7.66], [-9.84, 9.5, 6.53], [-10.93, 12.93, 9.04], [-10.59, 10.33, 8.82], [-13.43, 7.01, 9.03], [-5.91, 9.62, 9.06], [-9.69, 9.53, 11.12], [-7.25, 10.41, 11.1], [-12.16, 13.83, 11.16], [-12.24, 6.05, 11.19], [-6.08, 9.5, 13.24], [-13.42, 6.93, 13.28], [-10.95, 10.4, 13.28], [-10.91, 13.03, 13.32], [-12.18, 6.1, 15.37], [-12.15, 13.87, 15.41], [-7.28, 10.4, 15.41], [-9.75, 9.5, 15.45], [-10.96, 12.97, 17.5], [-10.95, 10.4, 17.54], [-13.42, 6.93, 17.54], [-6.04, 9.56, 17.57], [-9.66, 9.53, 19.57], [-7.24, 10.36, 19.68], [4.91, 6.94, 19.65], [-12.17, 5.99, 19.64], [-6.15, 9.51, 21.83], [-13.49, 7.01, 21.53], [-10.95, 10.38, 21.67], [-10.91, 13.0, 21.79], [-12.56, 6.21, 23.77], [-9.98, 6.46, 24.25], [-7.24, 10.49, 24.08], [-9.78, 9.32, 23.79], [2.34, 6.09, 6.87], [-2.81, 7.24, 7.57], [1.87, 3.65, 7.66], [-0.09, 2.57, 6.53], [-1.19, 6.0, 9.04], [-0.84, 3.4, 8.82], [1.24, 7.01, 9.03], [-13.24, 9.62, 9.06], [0.06, 2.6, 11.12], [-14.59, 10.41, 11.1], [-2.42, 6.9, 11.16], [2.44, 6.05, 11.19], [-13.42, 9.5, 13.24], [1.26, 6.93, 13.28], [-1.2, 3.47, 13.28], [-1.17, 6.1, 13.32], [2.5, 6.1, 15.37], [-2.41, 6.93, 15.41], [-14.62, 10.4, 15.41], [-0.01, 2.57, 15.45], [-1.21, 6.04, 17.5], [-1.2, 3.47, 17.54], [1.26, 6.93, 17.54], [-13.38, 9.56, 17.57], [0.02, 2.63, 19.62], [2.42, 3.5, 19.6], [-2.39, 6.91, 19.7], [2.44, 6.05, 19.69], [-13.4, 9.54, 21.63], [1.24, 6.94, 21.77], [-1.18, 3.45, 21.8], [-1.18, 6.09, 21.95], [2.65, 6.16, 23.77], [-11.89, 13.64, 24.14], [-14.2, 10.44, 23.99], [0.27, 2.53, 23.83], [-5.0, 6.09, 6.87], [-10.15, 7.24, 7.57], [-5.47, 3.65, 7.66], [-2.5, 9.5, 6.53], [-8.53, 6.0, 9.04], [-8.18, 3.4, 8.82], [-6.09, 7.01, 9.03], [-3.5, 2.68, 9.06], [-2.35, 9.53, 11.12], [-4.85, 3.47, 11.1], [-9.76, 6.9, 11.16], [-4.9, 6.05, 11.19], [-3.68, 2.57, 13.24], [-6.08, 6.93, 13.28], [-3.61, 10.4, 13.28], [-8.51, 6.1, 13.32], [-4.84, 6.1, 15.37], [-9.75, 6.93, 15.41], [-4.87, 3.47, 15.41], [-2.41, 9.5, 15.45], [-8.55, 6.04, 17.5], [-3.61, 10.4, 17.54], [-6.08, 6.93, 17.54], [-3.63, 2.63, 17.57], [-2.36, 9.54, 19.62], [-4.86, 3.47, 19.67], [-9.72, 6.92, 19.68], [-4.89, 6.04, 19.72], [-3.65, 2.56, 21.76], [-6.21, 6.94, 21.73], [-3.69, 10.39, 21.72], [-8.62, 6.06, 21.95], [-4.93, 6.06, 23.8], [-2.45, 6.77, 24.2], [-4.64, 3.41, 24.06], [-2.38, 9.48, 23.84], [-0.81, 7.07, 36.67], [-1.65, 5.5, 34.05], [-0.82, 7.08, 31.46], [-1.66, 5.51, 28.91], [-0.8, 7.01, 26.28], [-3.4, 5.15, 36.67], [-4.24, 3.57, 34.05], [-3.41, 5.15, 31.46], [-4.25, 3.64, 28.95], [-3.33, 5.11, 26.26], [-6.0, 3.22, 36.67], [-1.9, 8.58, 34.05], [-6.0, 3.23, 31.46], [-1.93, 8.56, 28.94], [-5.99, 3.17, 26.59], [-3.66, 8.23, 36.67], [-4.5, 6.66, 34.05], [-3.66, 8.23, 31.46], [-4.51, 6.69, 28.86], [-3.6, 8.16, 26.29], [-6.25, 6.3, 36.67], [-7.09, 4.73, 34.05], [-6.26, 6.31, 31.46], [-7.17, 4.79, 28.82], [-6.24, 6.27, 26.3], [-8.84, 4.38, 36.67], [-4.75, 9.74, 34.05], [-8.85, 4.38, 31.46], [-4.7, 9.82, 28.8], [-8.8, 4.4, 25.82], [-6.5, 9.39, 36.67], [-7.35, 7.81, 34.05], [-6.51, 9.39, 31.46], [-7.35, 7.86, 28.93], [-6.41, 9.32, 26.44], [-9.1, 7.46, 36.67], [-9.94, 5.88, 34.05], [-9.1, 7.46, 31.46], [-9.99, 5.92, 28.97], [-8.98, 7.36, 26.46], [-11.69, 5.53, 36.67], [-7.6, 10.89, 34.05], [-11.7, 5.54, 31.46], [-7.59, 10.94, 28.94], [-11.54, 5.43, 26.37], [-9.35, 10.54, 36.67], [-10.19, 8.97, 34.05], [-9.36, 10.55, 31.46], [-10.24, 8.96, 28.83], [-9.27, 10.51, 26.44], [-11.95, 8.61, 36.67], [-12.79, 7.04, 34.05], [-11.95, 8.62, 31.46], [-12.85, 7.12, 28.65], [-11.88, 8.55, 25.89], [-14.54, 6.69, 36.67], [-10.45, 12.05, 34.05], [-14.55, 6.69, 31.46], [-10.45, 12.09, 28.78], [-14.63, 6.61, 25.87], [-12.2, 11.7, 36.67], [-13.04, 10.12, 34.05], [-12.21, 11.7, 31.46], [-12.98, 10.19, 28.92], [-12.19, 11.69, 26.1], [-14.79, 9.77, 36.67], [-15.63, 8.2, 34.05], [-14.8, 9.78, 31.46], [-15.68, 8.18, 28.95], [-14.66, 9.61, 26.6], [-0.3, 0.91, 36.67], [3.79, 6.27, 34.05], [-0.31, 0.92, 31.46], [3.77, 6.26, 28.91], [-0.3, 0.86, 26.42], [2.04, 5.92, 36.67], [1.2, 4.34, 34.05], [2.03, 5.92, 31.46], [1.16, 4.33, 28.89], [1.98, 5.85, 26.46], [-0.56, 3.99, 36.67], [-1.4, 2.42, 34.05], [-0.56, 4.0, 31.46], [-1.44, 2.44, 28.81], [-0.55, 3.97, 26.21], [-3.15, 2.07, 36.67], [0.94, 7.43, 34.05], [-3.16, 2.07, 31.46], [0.91, 7.47, 28.86], [-3.22, 2.06, 26.26]], "relaxed_positions_A": [[-12.34, 6.09, 6.87], [-0.4, 0.31, 7.57], [-7.87, 10.58, 7.66], [-9.84, 9.5, 6.53], [-10.93, 12.93, 9.04], [-10.59, 10.33, 8.82], [-13.43, 7.01, 9.03], [-5.91, 9.62, 9.06], [-9.69, 9.53, 11.12], [-7.25, 10.41, 11.1], [-12.16, 13.83, 11.16], [-12.24, 6.05, 11.19], [-6.08, 9.5, 13.24], [-13.42, 6.93, 13.28], [-10.95, 10.4, 13.28], [-10.91, 13.03, 13.32], [-12.18, 6.1, 15.37], [-12.15, 13.87, 15.41], [-7.28, 10.4, 15.41], [-9.75, 9.5, 15.45], [-10.96, 12.97, 17.5], [-10.95, 10.4, 17.54], [-13.42, 6.93, 17.54], [-6.04, 9.56, 17.57], [-9.68, 9.54, 19.57], [-7.27, 10.36, 19.68], [4.91, 6.93, 19.67], [-12.19, 5.98, 19.64], [-6.14, 9.47, 21.79], [-13.49, 6.99, 21.55], [-10.97, 10.36, 21.7], [-10.91, 12.99, 21.83], [-12.52, 6.11, 23.75], [-9.96, 6.46, 24.28], [-7.2, 10.4, 24.08], [-9.77, 9.28, 23.82], [2.34, 6.09, 6.87], [-2.81, 7.24, 7.57], [1.87, 3.65, 7.66], [-0.09, 2.57, 6.53], [-1.19, 6.0, 9.04], [-0.84, 3.4, 8.82], [1.24, 7.01, 9.03], [-13.24, 9.62, 9.06], [0.06, 2.6, 11.12], [-14.59, 10.41, 11.1], [-2.42, 6.9, 11.16], [2.44, 6.05, 11.19], [-13.42, 9.5, 13.24], [1.26, 6.93, 13.28], [-1.2, 3.47, 13.28], [-1.17, 6.1, 13.32], [2.5, 6.1, 15.37], [-2.41, 6.93, 15.41], [-14.62, 10.4, 15.41], [-0.01, 2.57, 15.45], [-1.21, 6.04, 17.5], [-1.2, 3.47, 17.54], [1.26, 6.93, 17.54], [-13.38, 9.56, 17.57], [0.03, 2.63, 19.6], [2.44, 3.48, 19.63], [-2.4, 6.9, 19.72], [2.44, 6.03, 19.68], [-13.43, 9.51, 21.68], [1.21, 6.91, 21.75], [-1.22, 3.44, 21.78], [-1.21, 6.08, 21.96], [2.61, 6.11, 23.74], [-11.94, 13.63, 24.17], [-14.29, 10.42, 24.03], [0.19, 2.51, 23.82], [-5.0, 6.09, 6.87], [-10.15, 7.24, 7.57], [-5.47, 3.65, 7.66], [-2.5, 9.5, 6.53], [-8.53, 6.0, 9.04], [-8.18, 3.4, 8.82], [-6.09, 7.01, 9.03], [-3.5, 2.68, 9.06], [-2.35, 9.53, 11.12], [-4.85, 3.47, 11.1], [-9.76, 6.9, 11.16], [-4.9, 6.05, 11.19], [-3.68, 2.57, 13.24], [-6.08, 6.93, 13.28], [-3.61, 10.4, 13.28], [-8.51, 6.1, 13.32], [-4.84, 6.1, 15.37], [-9.75, 6.93, 15.41], [-4.87, 3.47, 15.41], [-2.41, 9.5, 15.45], [-8.55, 6.04, 17.5], [-3.61, 10.4, 17.54], [-6.08, 6.93, 17.54], [-3.63, 2.63, 17.57], [-2.37, 9.54, 19.6], [-4.88, 3.47, 19.66], [-9.73, 6.91, 19.7], [-4.9, 6.03, 19.71], [-3.68, 2.53, 21.73], [-6.2, 6.91, 21.74], [-3.68, 10.37, 21.71], [-8.62, 6.05, 21.95], [-4.93, 6.02, 23.81], [-2.47, 6.79, 24.24], [-4.61, 3.37, 24.07], [-2.37, 9.48, 23.84], [-0.79, 7.12, 36.71], [-1.63, 5.54, 34.09], [-0.8, 7.12, 31.49], [-1.63, 5.53, 28.97], [-0.81, 7.04, 26.34], [-3.39, 5.19, 36.71], [-4.23, 3.62, 34.09], [-3.39, 5.2, 31.49], [-4.22, 3.66, 28.99], [-3.32, 5.16, 26.32], [-5.98, 3.26, 36.71], [-1.89, 8.62, 34.09], [-5.99, 3.27, 31.49], [-1.9, 8.57, 28.98], [-5.99, 3.2, 26.62], [-3.64, 8.27, 36.71], [-4.48, 6.7, 34.09], [-3.65, 8.28, 31.49], [-4.47, 6.71, 28.91], [-3.58, 8.2, 26.34], [-6.23, 6.35, 36.71], [-7.08, 4.77, 34.09], [-6.24, 6.35, 31.49], [-7.14, 4.81, 28.87], [-6.24, 6.31, 26.32], [-8.83, 4.42, 36.71], [-4.74, 9.78, 34.09], [-8.83, 4.42, 31.49], [-4.67, 9.84, 28.87], [-8.79, 4.41, 25.93], [-6.49, 9.43, 36.71], [-7.33, 7.85, 34.09], [-6.49, 9.43, 31.49], [-7.32, 7.87, 29.0], [-6.42, 9.35, 26.51], [-9.08, 7.5, 36.71], [-9.92, 5.93, 34.09], [-9.09, 7.51, 31.49], [-9.96, 5.94, 29.03], [-9.0, 7.4, 26.53], [-11.68, 5.58, 36.71], [-7.58, 10.93, 34.09], [-11.68, 5.58, 31.49], [-7.56, 10.95, 28.98], [-11.56, 5.49, 26.41], [-9.34, 10.58, 36.71], [-10.18, 9.01, 34.09], [-9.34, 10.59, 31.49], [-10.19, 8.99, 28.89], [-9.29, 10.55, 26.45], [-11.93, 8.66, 36.71], [-12.77, 7.08, 34.09], [-11.94, 8.66, 31.49], [-12.83, 7.15, 28.72], [-11.85, 8.63, 26.06], [-14.52, 6.73, 36.71], [-10.43, 12.09, 34.09], [-14.53, 6.74, 31.49], [-10.41, 12.12, 28.85], [-14.61, 6.65, 25.86], [-12.18, 11.74, 36.71], [-13.02, 10.16, 34.09], [-12.19, 11.74, 31.49], [-12.93, 10.22, 28.97], [-12.16, 11.76, 26.19], [-14.78, 9.81, 36.71], [-15.62, 8.24, 34.09], [-14.78, 9.82, 31.49], [-15.66, 8.2, 29.0], [-14.63, 9.64, 26.65], [-0.29, 0.95, 36.71], [3.81, 6.31, 34.09], [-0.29, 0.96, 31.49], [3.8, 6.29, 28.94], [-0.27, 0.89, 26.46], [2.05, 5.96, 36.71], [1.21, 4.39, 34.09], [2.05, 5.97, 31.49], [1.18, 4.37, 28.93], [2.01, 5.9, 26.45], [-0.54, 4.03, 36.71], [-1.38, 2.46, 34.09], [-0.55, 4.04, 31.49], [-1.41, 2.47, 28.87], [-0.52, 3.98, 26.24], [-3.13, 2.11, 36.71], [0.96, 7.47, 34.09], [-3.14, 2.11, 31.49], [0.93, 7.49, 28.91], [-3.22, 2.09, 26.32]], "largest_force_eV_per_A": 0.026}, "run_times": ["structure search with the learned potential PET-MAD and D3 (198 atoms): 264 s on 16 vCPUs (AMD EPYC).", "r²SCAN+rVV10 potentials and edges of a bulk crystal in our DFT code (8 atoms): 8 s on 16 vCPUs (AMD EPYC).", "HSE06 band edges of a bulk crystal in our DFT code (8 atoms): 17 s on 16 vCPUs (AMD EPYC).", "r²SCAN+rVV10 relaxation of a slab in our DFT code, 3 runs (90 to 198 atoms): 50 to 850 s each on 16 vCPUs (AMD EPYC).", "r²SCAN+rVV10 single point of a slab in our DFT code, 3 runs (90 to 198 atoms): 71 to 781 s each on 16 vCPUs (AMD EPYC, Intel Xeon)."]}